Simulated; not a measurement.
{"series": "added HBr, on bare MgO(100)", "what_changes": "the coverage", "about": "These values are gathered from the members' own records, and the series may have further members that aren't given here. A pair of members is compared in the methods that have both. The methods disagree on it if two put it in opposite orders, each by more than any stated margin, and it's otherwise too close to tell if one is within that margin. Signs are counted likewise. A percentage is null where the mean size is within the margin. Agreement between methods doesn't show that they're right.", "quantities": [{"quantity": "the mean energy of HBr(g) → HBr(surface, split or whole), in eV", "methods_and_checks": ["r²SCAN+rVV10, on the lowest structures that a search on learned potentials and DFT's relaxations found. A mean or a change counts from the starting surface. RPBE, rev-vdW-DF2 and HSE06 are single points on the r²SCAN+rVV10 structures and lattice, and of those only rev-vdW-DF2 has dispersion. The cell keeps the untreated lattice, so a modified layer can be strained. Energies have no zero-point, thermal or spin–orbit terms, and none is a barrier. These values haven't been checked against measurements."], "members": [{"member": "0.7 per nm², or 1/16 for each (1×1) cell of the unreconstructed face", "note": "The added atoms lie on the surface, and break none of its back bonds. Still whole: 0 of the 1 HBr.", "r²SCAN+rVV10": -1.5, "RPBE": -0.92, "rev-vdW-DF2": -1.26, "HSE06": -1.32}, {"member": "2.8 per nm², or 1/4 for each (1×1) cell of the unreconstructed face", "note": "Back bonds broken in the cell: 5. Added atoms that lie beneath a neighbour, other than H on N, O or a halogen: 0. Atoms other than H, N, O, S and halogens that lie over 1.2 Å from the starting places that they best match: 1 Mg (up to 5.1 Å; 1 lifted by over 1.5 Å, and at most 2.4). Still whole: 0 of the 4 HBr. New bonds among the surface's own atoms: 1 Mg–O.", "r²SCAN+rVV10": -1.49, "RPBE": -0.89, "rev-vdW-DF2": -1.26, "HSE06": -1.29}, {"member": "5.7 per nm², or 1/2 for each (1×1) cell of the unreconstructed face", "note": "Back bonds broken in the cell: 10. Added atoms that lie beneath a neighbour, other than H on N, O or a halogen: 0. Atoms other than H, N, O, S and halogens that lie over 1.2 Å from the starting places that they best match: 2 Mg (up to 5.2 Å; 2 lifted by over 1.5 Å, and at most 2.4). Still whole: 0 of the 8 HBr. New bonds among the surface's own atoms: 2 Mg–O.", "r²SCAN+rVV10": -1.38, "RPBE": -0.72, "rev-vdW-DF2": -1.17, "HSE06": -1.13}, {"member": "8.5 per nm², or 3/4 for each (1×1) cell of the unreconstructed face", "note": "Back bonds broken in the cell: 20. Added atoms that lie beneath a neighbour, other than H on N, O or a halogen: 8. Atoms other than H, N, O, S and halogens that lie over 1.2 Å from the starting places that they best match: 4 Mg (up to 6.4 Å; 4 lifted by over 1.5 Å, and at most 4.3). Still whole: 0 of the 12 HBr.", "r²SCAN+rVV10": -1.37, "RPBE": -0.87, "rev-vdW-DF2": -1.18, "HSE06": -1.19}, {"member": "11.4 per nm², or 1 for each (1×1) cell of the unreconstructed face", "note": "Back bonds broken in the cell: 28. Added atoms that lie beneath a neighbour, other than H on N, O or a halogen: 10. Atoms other than H, N, O, S and halogens that lie over 1.2 Å from the starting places that they best match: 6 Mg (up to 5.9 Å; 5 lifted by over 1.5 Å, and at most 4.3). Still whole: 0 of the 16 HBr.", "r²SCAN+rVV10": -1.2, "RPBE": -0.6, "rev-vdW-DF2": -1.0, "HSE06": -0.97}], "agreement": {"margin": 0.03, "all methods": {"on_each_member's_sign": {"agree": 5, "disagree": 0}, "on_each_pair's_order": {"agree": 7, "disagree": 0, "too_close_to_tell": 3}}, "RPBE against r²SCAN+rVV10": {"on_each_member's_sign": {"agree": 5, "disagree": 0}, "on_each_pair's_order": {"agree": 7, "disagree": 0, "too_close_to_tell": 3}, "mean_difference": 0.588, "mean_absolute_difference_as_percent_of_the_mean_size": 42.4, "mean_absolute_difference_in_changes_between_members_as_percent_of_their_mean_size": 47.2}, "rev-vdW-DF2 against r²SCAN+rVV10": {"on_each_member's_sign": {"agree": 5, "disagree": 0}, "on_each_pair's_order": {"agree": 8, "disagree": 0, "too_close_to_tell": 2}, "mean_difference": 0.214, "mean_absolute_difference_as_percent_of_the_mean_size": 15.4, "mean_absolute_difference_in_changes_between_members_as_percent_of_their_mean_size": 18.1}, "HSE06 against r²SCAN+rVV10": {"on_each_member's_sign": {"agree": 5, "disagree": 0}, "on_each_pair's_order": {"agree": 8, "disagree": 0, "too_close_to_tell": 2}, "mean_difference": 0.208, "mean_absolute_difference_as_percent_of_the_mean_size": 15.0, "mean_absolute_difference_in_changes_between_members_as_percent_of_their_mean_size": 26.4}}}, {"quantity": "the rise of the vacuum level over the slab's inside, in eV", "methods_and_checks": [{"for": ["0.7 per nm², or 1/16 for each (1×1) cell of the unreconstructed face"], "about": "r²SCAN+rVV10, on the lowest structures that a search on learned potentials and DFT's relaxations found. A mean or a change counts from the starting surface. RPBE, rev-vdW-DF2 and HSE06 are single points on the r²SCAN+rVV10 structures and lattice, and of those only rev-vdW-DF2 has dispersion. The cell keeps the untreated lattice, so a modified layer can be strained. Energies have no zero-point, thermal or spin–orbit terms, and none is a barrier. These values haven't been checked against measurements."}, {"for": ["2.8 per nm², or 1/4 for each (1×1) cell of the unreconstructed face", "5.7 per nm², or 1/2 for each (1×1) cell of the unreconstructed face", "8.5 per nm², or 3/4 for each (1×1) cell of the unreconstructed face", "11.4 per nm², or 1 for each (1×1) cell of the unreconstructed face"], "about": "r²SCAN+rVV10, on the lowest structures that a search on learned potentials and DFT's relaxations found. A mean or a change counts from the starting surface. RPBE, rev-vdW-DF2 and HSE06 are single points on the r²SCAN+rVV10 structures and lattice, and of those only rev-vdW-DF2 has dispersion. The cell keeps the untreated lattice, so a modified layer can be strained. Energies have no zero-point, thermal or spin–orbit terms, and none is a barrier. These values haven't been checked against measurements. A rebuilt layer's shift of levels depends on the structure that its search ended in, which all the methods share. In 76 such layers a second search moved it by a mean 22% (0.24 eV) in r²SCAN+rVV10, and by up to 2 eV, with a change of sign. It moved 78 plain overlayers' shifts by a mean 4%, and seven of those by 0.05 to 0.5 eV."}], "members": [{"member": "0.7 per nm², or 1/16 for each (1×1) cell of the unreconstructed face", "r²SCAN+rVV10": 0.99, "RPBE": 0.98, "rev-vdW-DF2": 0.95, "HSE06": 1.03}, {"member": "2.8 per nm², or 1/4 for each (1×1) cell of the unreconstructed face", "r²SCAN+rVV10": 1.82, "RPBE": 1.8, "rev-vdW-DF2": 1.72, "HSE06": 1.9}, {"member": "5.7 per nm², or 1/2 for each (1×1) cell of the unreconstructed face", "r²SCAN+rVV10": 2.73, "RPBE": 2.69, "rev-vdW-DF2": 2.56, "HSE06": 2.86}, {"member": "8.5 per nm², or 3/4 for each (1×1) cell of the unreconstructed face", "r²SCAN+rVV10": 2.12, "RPBE": 2.14, "rev-vdW-DF2": 1.97, "HSE06": 2.26}, {"member": "11.4 per nm², or 1 for each (1×1) cell of the unreconstructed face", "r²SCAN+rVV10": 3.09, "RPBE": 3.04, "rev-vdW-DF2": 2.87, "HSE06": 3.22}], "agreement": {"margin": 0.03, "all methods": {"on_each_member's_sign": {"agree": 5, "disagree": 0}, "on_each_pair's_order": {"agree": 10, "disagree": 0}}, "RPBE against r²SCAN+rVV10": {"on_each_member's_sign": {"agree": 5, "disagree": 0}, "on_each_pair's_order": {"agree": 10, "disagree": 0}, "mean_difference": -0.02, "mean_absolute_difference_as_percent_of_the_mean_size": 1.3, "mean_absolute_difference_in_changes_between_members_as_percent_of_their_mean_size": 3.3}, "rev-vdW-DF2 against r²SCAN+rVV10": {"on_each_member's_sign": {"agree": 5, "disagree": 0}, "on_each_pair's_order": {"agree": 10, "disagree": 0}, "mean_difference": -0.136, "mean_absolute_difference_as_percent_of_the_mean_size": 6.3, "mean_absolute_difference_in_changes_between_members_as_percent_of_their_mean_size": 8.4}, "HSE06 against r²SCAN+rVV10": {"on_each_member's_sign": {"agree": 5, "disagree": 0}, "on_each_pair's_order": {"agree": 10, "disagree": 0}, "mean_difference": 0.104, "mean_absolute_difference_as_percent_of_the_mean_size": 4.8, "mean_absolute_difference_in_changes_between_members_as_percent_of_their_mean_size": 4.9}}}, {"quantity": "the mean energy of HBr(g) → HBr(surface, split or whole), with the RPA, in eV", "methods_and_checks": ["r²SCAN+rVV10, as for the other mean energy. The RPA is exact exchange and the random-phase approximation's correlation on PBEsol's orbitals, in the DFT code, as single points without spin on the r²SCAN+rVV10 structures, and rSE adds renormalised single excitations. The slabs have one shifted k-point, or 2×2 where that needed a large correction, and 10 Å or more of vacuum, and the response a cutoff of 200 eV, with the DFT code's own corrections for the mesh and that cutoff. A 2×2 mesh moved three such energies by at most 2%, and six with large corrections by 1 to 22% (about 0.02 eV at most). 400 eV moved three on Si(100) by about 1%. These values haven't been checked against measurements."], "members": [{"member": "0.7 per nm², or 1/16 for each (1×1) cell of the unreconstructed face", "r²SCAN+rVV10": -1.5, "RPA": -1.27, "RPA+rSE": -1.26}, {"member": "2.8 per nm², or 1/4 for each (1×1) cell of the unreconstructed face", "r²SCAN+rVV10": -1.49, "RPA": -1.29, "RPA+rSE": -1.29}, {"member": "5.7 per nm², or 1/2 for each (1×1) cell of the unreconstructed face", "r²SCAN+rVV10": -1.38, "RPA": -1.15, "RPA+rSE": -1.19}, {"member": "8.5 per nm², or 3/4 for each (1×1) cell of the unreconstructed face", "r²SCAN+rVV10": -1.37, "RPA": -1.2, "RPA+rSE": -1.19}, {"member": "11.4 per nm², or 1 for each (1×1) cell of the unreconstructed face", "r²SCAN+rVV10": -1.2, "RPA": -1.02, "RPA+rSE": -1.04}], "agreement": {"margin": 0.03, "all methods": {"on_each_member's_sign": {"agree": 5, "disagree": 0}, "on_each_pair's_order": {"agree": 8, "disagree": 0, "too_close_to_tell": 2}}, "RPA against r²SCAN+rVV10": {"on_each_member's_sign": {"agree": 5, "disagree": 0}, "on_each_pair's_order": {"agree": 8, "disagree": 0, "too_close_to_tell": 2}, "mean_difference": 0.202, "mean_absolute_difference_as_percent_of_the_mean_size": 14.6, "mean_absolute_difference_in_changes_between_members_as_percent_of_their_mean_size": 23.6}, "RPA+rSE against r²SCAN+rVV10": {"on_each_member's_sign": {"agree": 5, "disagree": 0}, "on_each_pair's_order": {"agree": 8, "disagree": 0, "too_close_to_tell": 2}, "mean_difference": 0.194, "mean_absolute_difference_as_percent_of_the_mean_size": 14.0, "mean_absolute_difference_in_changes_between_members_as_percent_of_their_mean_size": 25.0}}}, {"quantity": "the energy to take off MgBr₂(g), in eV", "methods_and_checks": ["r²SCAN+rVV10. Each value is one local removal from the lowest structure that a search found, with ligands from within 5 Å. What stays behind was only relaxed, so a value is an upper bound, and can jump by several eV between members with the atom that was within reach and how well its hole heals. All the methods share those structures, so their agreement doesn't make such a jump a trend in etching. None has been checked against a measurement. RPBE, rev-vdW-DF2 and HSE06 are single points on the r²SCAN+rVV10 structures and lattice, and of those only rev-vdW-DF2 has dispersion. The cell keeps the untreated lattice, so a modified layer can be strained. Energies have no zero-point, thermal or spin–orbit terms, and none is a barrier."], "members": [{"member": "2.8 per nm², or 1/4 for each (1×1) cell of the unreconstructed face", "note": "Bonds cut: 1 Mg–O and 3 Mg–Br. It had 2 of its 2 ligands already.", "r²SCAN+rVV10": 2.57, "RPBE": 1.28, "rev-vdW-DF2": 2.21, "HSE06": 1.89}, {"member": "5.7 per nm², or 1/2 for each (1×1) cell of the unreconstructed face", "note": "Bonds cut: 1 Mg–O and 3 Mg–Br. It had 2 of its 2 ligands already.", "r²SCAN+rVV10": 2.87, "RPBE": 1.26, "rev-vdW-DF2": 2.47, "HSE06": 2.05}, {"member": "8.5 per nm², or 3/4 for each (1×1) cell of the unreconstructed face", "note": "Bonds cut: 4 Mg–Br. It had 2 of its 2 ligands already.", "r²SCAN+rVV10": 3.23, "RPBE": 2.6, "rev-vdW-DF2": 2.97, "HSE06": 2.8}, {"member": "11.4 per nm², or 1 for each (1×1) cell of the unreconstructed face", "note": "Bonds cut: 5 Mg–Br. It had 2 of its 2 ligands already.", "r²SCAN+rVV10": 2.4, "RPBE": 0.73, "rev-vdW-DF2": 2.03, "HSE06": 1.63}], "agreement": {"margin": 0.03, "all methods": {"on_each_member's_sign": {"agree": 4, "disagree": 0}, "on_each_pair's_order": {"agree": 5, "disagree": 0, "too_close_to_tell": 1}}, "RPBE against r²SCAN+rVV10": {"on_each_member's_sign": {"agree": 4, "disagree": 0}, "on_each_pair's_order": {"agree": 5, "disagree": 0, "too_close_to_tell": 1}, "mean_difference": -1.3, "mean_absolute_difference_as_percent_of_the_mean_size": 47.0, "mean_absolute_difference_in_changes_between_members_as_percent_of_their_mean_size": 123.3}, "rev-vdW-DF2 against r²SCAN+rVV10": {"on_each_member's_sign": {"agree": 4, "disagree": 0}, "on_each_pair's_order": {"agree": 6, "disagree": 0}, "mean_difference": -0.347, "mean_absolute_difference_as_percent_of_the_mean_size": 12.6, "mean_absolute_difference_in_changes_between_members_as_percent_of_their_mean_size": 15.4}, "HSE06 against r²SCAN+rVV10": {"on_each_member's_sign": {"agree": 4, "disagree": 0}, "on_each_pair's_order": {"agree": 6, "disagree": 0}, "mean_difference": -0.675, "mean_absolute_difference_as_percent_of_the_mean_size": 24.4, "mean_absolute_difference_in_changes_between_members_as_percent_of_their_mean_size": 45.2}}}, {"quantity": "the energy to take off H₂O(g), in eV", "methods_and_checks": ["r²SCAN+rVV10. Each value is one local removal from the lowest structure that a search found, with ligands from within 5 Å. What stays behind was only relaxed, so a value is an upper bound, and can jump by several eV between members with the atom that was within reach and how well its hole heals. All the methods share those structures, so their agreement doesn't make such a jump a trend in etching. None has been checked against a measurement. RPBE, rev-vdW-DF2 and HSE06 are single points on the r²SCAN+rVV10 structures and lattice, and of those only rev-vdW-DF2 has dispersion. The cell keeps the untreated lattice, so a modified layer can be strained. Energies have no zero-point, thermal or spin–orbit terms, and none is a barrier."], "members": [{"member": "2.8 per nm², or 1/4 for each (1×1) cell of the unreconstructed face", "note": "Bonds cut: 4 Mg–O and 1 O–H. It had 1 of its 2 ligands, and took 1 from other atoms.", "r²SCAN+rVV10": 1.95, "RPBE": 1.25, "rev-vdW-DF2": 1.76, "HSE06": 1.66}, {"member": "5.7 per nm², or 1/2 for each (1×1) cell of the unreconstructed face", "note": "Bonds cut: 4 Mg–O and 1 O–H. It had 1 of its 2 ligands, and took 1 from other atoms.", "r²SCAN+rVV10": 2.07, "RPBE": 1.22, "rev-vdW-DF2": 1.89, "HSE06": 1.71}, {"member": "8.5 per nm², or 3/4 for each (1×1) cell of the unreconstructed face", "note": "Bonds cut: 3 Mg–O and 1 O–H. It had 1 of its 2 ligands, and took 1 from other atoms.", "r²SCAN+rVV10": 2.94, "RPBE": 1.91, "rev-vdW-DF2": 2.6, "HSE06": 2.49}, {"member": "11.4 per nm², or 1 for each (1×1) cell of the unreconstructed face", "note": "Bonds cut: 2 Mg–O and 1 O–H. It had 1 of its 2 ligands, and took 1 from other atoms.", "r²SCAN+rVV10": 1.05, "RPBE": 0.07, "rev-vdW-DF2": 0.84, "HSE06": 0.66}], "agreement": {"margin": 0.03, "all methods": {"on_each_member's_sign": {"agree": 4, "disagree": 0}, "on_each_pair's_order": {"agree": 5, "disagree": 0, "too_close_to_tell": 1}}, "RPBE against r²SCAN+rVV10": {"on_each_member's_sign": {"agree": 4, "disagree": 0}, "on_each_pair's_order": {"agree": 5, "disagree": 0, "too_close_to_tell": 1}, "mean_difference": -0.89, "mean_absolute_difference_as_percent_of_the_mean_size": 44.4, "mean_absolute_difference_in_changes_between_members_as_percent_of_their_mean_size": 19.3}, "rev-vdW-DF2 against r²SCAN+rVV10": {"on_each_member's_sign": {"agree": 4, "disagree": 0}, "on_each_pair's_order": {"agree": 6, "disagree": 0}, "mean_difference": -0.23, "mean_absolute_difference_as_percent_of_the_mean_size": 11.5, "mean_absolute_difference_in_changes_between_members_as_percent_of_their_mean_size": 8.6}, "HSE06 against r²SCAN+rVV10": {"on_each_member's_sign": {"agree": 4, "disagree": 0}, "on_each_pair's_order": {"agree": 6, "disagree": 0}, "mean_difference": -0.372, "mean_absolute_difference_as_percent_of_the_mean_size": 18.6, "mean_absolute_difference_in_changes_between_members_as_percent_of_their_mean_size": 8.8}}}]}